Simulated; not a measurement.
{"series": "Adsorption of compounds of Al on Si₀.₅Ge₀.₅(100)-(2×1), with one Cl on each dimer atom, beyond DFT", "what_changes": "the ligands", "about": "These values are gathered from the members' own records, and the series may have further members that aren't given here. A pair of members is compared in the methods that have both. The methods disagree on it if two put it in opposite orders, each by more than any stated margin, and it's otherwise too close to tell if one is within that margin. Signs are counted likewise. A percentage is null where the mean size is within the margin. Agreement between methods doesn't show that they're right.", "quantities": [{"quantity": "adsorption energy, in eV", "methods_and_checks": ["Plane-wave PAW DFT, with one adsorbate in a periodic slab's cell. A learned potential proposed the poses, r²SCAN+rVV10 relaxed the best, and the other functionals took its lowest structure, which they relaxed again on metals and left as it was elsewhere, so another form may be lower in them. Each value is for the lowest structure found in which the adsorbate stays whole, counted from the clean slab and the free adsorbate, and is negative for binding. A member that reacted in every start, or in effect in its lowest structure, is missing. Reactions weren't searched for and no barrier was calculated, so a member with no remark on a lower product may be only metastable too. Members can also differ in their cell, as each one's coverage shows, and unlike surfaces in their slab's thickness and in how fully they're ended. The methods beyond DFT are single points on r²SCAN+rVV10's structures. The RPA takes the whole slab and PBEsol's orbitals, and rSE adds renormalised single excitations. A CCSD(T)-corrected value is RPA+rSE's on the slab, or failing that r²SCAN+rVV10's, plus CCSD(T)'s difference from it on a capped cluster."], "members": [{"member": "AlCl3", "note": "0.8 per nm²; Al bonded to the surface's Cl at 2.36 Å; counted from the monomer, though its vapour can be largely dimers; in r²SCAN+rVV10 its class is unchecked against measurements; in RPA+rSE its class is unchecked against measurements", "RPA+rSE": -0.67, "RPA": -0.48, "r²SCAN+rVV10": -0.62, "rev-vdW-DF2": -0.55, "RPBE-D3": -0.41, "HSE06-D3": -0.7, "ωB97M-V": -0.66}, {"member": "AlMe2Cl", "note": "0.8 per nm²; Al bonded to the surface's Cl at 2.44 Å; counted from the monomer, though its vapour can be largely dimers; the search also met a lower product of a reaction, at -1.50 eV in r²SCAN+rVV10; in r²SCAN+rVV10 its class is unchecked against measurements; in RPA+rSE its class is unchecked against measurements", "RPA+rSE": -0.6, "RPA": -0.38, "r²SCAN+rVV10": -0.52, "rev-vdW-DF2": -0.47, "RPBE-D3": -0.3, "HSE06-D3": -0.58, "ωB97M-V": -0.6}, {"member": "AlMe3", "note": "0.8 per nm²; Al partly bonded to the surface's Cl at 2.77 Å; counted from the monomer, though its vapour can be largely dimers; the search also met a lower product of a reaction, at -1.64 eV in r²SCAN+rVV10; in r²SCAN+rVV10 its class is unchecked against measurements; in RPA+rSE its class is unchecked against measurements", "RPA+rSE": -0.44, "RPA": -0.31, "r²SCAN+rVV10": -0.43, "rev-vdW-DF2": -0.37, "RPBE-D3": -0.32, "HSE06-D3": -0.47, "ωB97M-V": -0.45}], "agreement": {"margin": 0.05, "all methods": {"on_each_member's_sign": {"agree": 3, "disagree": 0}, "on_each_pair's_order": {"agree": 2, "disagree": 0, "too_close_to_tell": 1}}, "RPA against RPA+rSE": {"on_each_member's_sign": {"agree": 3, "disagree": 0}, "on_each_pair's_order": {"agree": 3, "disagree": 0}, "mean_difference": 0.18, "mean_absolute_difference_as_percent_of_the_mean_size": 31.6, "mean_absolute_difference_in_changes_between_members_as_percent_of_their_mean_size": 39.1}, "r²SCAN+rVV10 against RPA+rSE": {"on_each_member's_sign": {"agree": 3, "disagree": 0}, "on_each_pair's_order": {"agree": 3, "disagree": 0}, "mean_difference": 0.0467, "mean_absolute_difference_as_percent_of_the_mean_size": 8.2, "mean_absolute_difference_in_changes_between_members_as_percent_of_their_mean_size": 30.4}, "rev-vdW-DF2 against RPA+rSE": {"on_each_member's_sign": {"agree": 3, "disagree": 0}, "on_each_pair's_order": {"agree": 3, "disagree": 0}, "mean_difference": 0.107, "mean_absolute_difference_as_percent_of_the_mean_size": 18.7, "mean_absolute_difference_in_changes_between_members_as_percent_of_their_mean_size": 26.1}, "RPBE-D3 against RPA+rSE": {"on_each_member's_sign": {"agree": 3, "disagree": 0}, "on_each_pair's_order": {"agree": 2, "disagree": 0, "too_close_to_tell": 1}, "mean_difference": 0.227, "mean_absolute_difference_as_percent_of_the_mean_size": 39.8, "mean_absolute_difference_in_changes_between_members_as_percent_of_their_mean_size": 78.3}, "HSE06-D3 against RPA+rSE": {"on_each_member's_sign": {"agree": 3, "disagree": 0}, "on_each_pair's_order": {"agree": 3, "disagree": 0}, "mean_difference": -0.0133, "mean_absolute_difference_as_percent_of_the_mean_size": 4.7, "mean_absolute_difference_in_changes_between_members_as_percent_of_their_mean_size": 21.7}, "ωB97M-V against RPA+rSE": {"on_each_member's_sign": {"agree": 3, "disagree": 0}, "on_each_pair's_order": {"agree": 3, "disagree": 0}, "mean_difference": 0.0, "mean_absolute_difference_as_percent_of_the_mean_size": 1.2, "mean_absolute_difference_in_changes_between_members_as_percent_of_their_mean_size": 8.7}}}]}